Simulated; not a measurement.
{"formula": "Y2(CO3)3", "space_group": "I2_13", "property": "infrared spectrum", "method": {"name": "r²SCAN, from the harmonic vibrations at Γ and the Born charges", "program": "dft", "known_error": "In our tests of r²SCAN on 200 measured infrared and Raman lines of 41 crystals, half of the frequencies were within 1.6% and nine in ten within 7%, soft ones worst, but no intensity was compared with a measurement."}, "notes": ["By symmetry, the optical modes are 6A + 6E, seen in Raman spectra alone; and 21T, seen in both Raman and infrared spectra.", "Only a few kinds of bond are examined in naming a mode's motion, so it may also stretch others.", "The lines are at their harmonic, transverse frequencies. Stability away from Γ wasn't calculated. Intensities are areas, averaged over directions and for a mole of the formula as it's written. A relative one has the largest as 100, and is null where symmetry forbids the line. Only the main shares of the kinetic energy are given.", "The remaining notes are on the crystal's structure and ground state.", "The gap in r²SCAN is typically 20 to 30% too narrow, by our tests."], "caution": "Some of these results are doubtful; see the notes after them.", "structure": {"cell": {"a": 9.12}, "sites": [["Y", "8a", 0.0281, 0.0281, 0.0281], ["C", "12b", 0.3371, 0, 0.25], ["O", "12b", 0.4778, 0, 0.25], ["O", "24c", 0.0032, 0.3723, 0.2694]], "relaxed_in": "r²SCAN", "starting_structure": "a guess, made by putting other elements into another crystal's structure, and relaxing or resizing it with learned potentials"}, "values": {"infrared_active_lines": 21, "strongest_line_cm-1": 1485, "its_intensity_km_per_mol": 4045, "total_intensity_km_per_mol": 10712, "highest_polar_longitudinal_frequency_cm-1": 1592, "lines": [{"frequency_cm-1": 59, "symmetry": "T", "relative_intensity": 0, "raman_active": true, "kinetic_energy": "O 86%", "motion": "shifts CO₃ groups"}, {"frequency_cm-1": 113, "symmetry": "A", "relative_intensity": null, "raman_active": true, "kinetic_energy": "Y 49%, O 47%"}, {"frequency_cm-1": 119, "symmetry": "T", "relative_intensity": 0, "raman_active": true, "kinetic_energy": "Y 61%, O 37%"}, {"frequency_cm-1": 140, "symmetry": "T", "relative_intensity": 0, "raman_active": true, "kinetic_energy": "O 63%, Y 32%"}, {"frequency_cm-1": 154, "symmetry": "T", "relative_intensity": 0, "raman_active": true, "kinetic_energy": "O 81%"}, {"frequency_cm-1": 160, "symmetry": "E", "relative_intensity": null, "raman_active": true, "kinetic_energy": "O 63%, Y 31%"}, {"frequency_cm-1": 174, "symmetry": "T", "relative_intensity": 0, "raman_active": true, "kinetic_energy": "O 91%", "motion": "turns CO₃ groups"}, {"frequency_cm-1": 186, "symmetry": "A", "relative_intensity": null, "raman_active": true, "kinetic_energy": "O 51%, Y 49%"}, {"frequency_cm-1": 189, "symmetry": "T", "relative_intensity": 23, "raman_active": true, "kinetic_energy": "O 65%, Y 27%", "motion": "stretches Y–O"}, {"frequency_cm-1": 196, "symmetry": "T", "relative_intensity": 2, "raman_active": true, "kinetic_energy": "O 81%"}, {"frequency_cm-1": 204, "symmetry": "E", "relative_intensity": null, "raman_active": true, "kinetic_energy": "O 66%, Y 25%"}, {"frequency_cm-1": 215, "symmetry": "T", "relative_intensity": 0, "raman_active": true, "kinetic_energy": "Y 65%, O 34%"}, {"frequency_cm-1": 231, "symmetry": "T", "relative_intensity": 1, "raman_active": true, "kinetic_energy": "O 91%", "motion": "turns CO₃ groups"}, {"frequency_cm-1": 232, "symmetry": "A", "relative_intensity": null, "raman_active": true, "kinetic_energy": "O 79%, C 19%", "motion": "shifts CO₃ groups"}, {"frequency_cm-1": 258, "symmetry": "T", "relative_intensity": 21, "raman_active": true, "kinetic_energy": "O 61%, Y 24%, C 15%", "motion": "shifts CO₃ groups"}, {"frequency_cm-1": 287, "symmetry": "E", "relative_intensity": null, "raman_active": true, "kinetic_energy": "O 48%, Y 44%"}, {"frequency_cm-1": 321, "symmetry": "T", "relative_intensity": 6, "raman_active": true, "kinetic_energy": "O 85%", "motion": "turns CO₃ groups"}, {"frequency_cm-1": 385, "symmetry": "T", "relative_intensity": 0, "raman_active": true, "kinetic_energy": "O 85%", "motion": "shifts CO₃ groups"}, {"frequency_cm-1": 725, "symmetry": "T", "relative_intensity": 4, "raman_active": true, "kinetic_energy": "O 94%", "motion": "bends CO₃ groups"}, {"frequency_cm-1": 738, "symmetry": "A", "relative_intensity": null, "raman_active": true, "kinetic_energy": "O 94%", "motion": "bends CO₃ groups"}, {"frequency_cm-1": 740, "symmetry": "E", "relative_intensity": null, "raman_active": true, "kinetic_energy": "O 94%", "motion": "bends CO₃ groups"}, {"frequency_cm-1": 757, "symmetry": "T", "relative_intensity": 2, "raman_active": true, "kinetic_energy": "O 91%", "motion": "bends CO₃ groups"}, {"frequency_cm-1": 776, "symmetry": "T", "relative_intensity": 0, "raman_active": true, "kinetic_energy": "O 89%", "motion": "bends CO₃ groups"}, {"frequency_cm-1": 828, "symmetry": "T", "relative_intensity": 2, "raman_active": true, "kinetic_energy": "C 78%, O 22%", "motion": "bends CO₃ groups"}, {"frequency_cm-1": 835, "symmetry": "T", "relative_intensity": 2, "raman_active": true, "kinetic_energy": "C 77%, O 23%", "motion": "bends CO₃ groups"}, {"frequency_cm-1": 1112, "symmetry": "T", "relative_intensity": 0, "raman_active": true, "kinetic_energy": "O 100%", "motion": "stretches C–O symmetrically"}, {"frequency_cm-1": 1139, "symmetry": "A", "relative_intensity": null, "raman_active": true, "kinetic_energy": "O 99%", "motion": "stretches C–O symmetrically"}, {"frequency_cm-1": 1140, "symmetry": "E", "relative_intensity": null, "raman_active": true, "kinetic_energy": "O 99%", "motion": "stretches C–O symmetrically"}, {"frequency_cm-1": 1485, "symmetry": "T", "relative_intensity": 100, "raman_active": true, "kinetic_energy": "C 72%, O 28%", "motion": "stretches C–O antisymmetrically"}, {"frequency_cm-1": 1500, "symmetry": "E", "relative_intensity": null, "raman_active": true, "kinetic_energy": "C 71%, O 29%", "motion": "stretches C–O antisymmetrically"}, {"frequency_cm-1": 1514, "symmetry": "T", "relative_intensity": 99, "raman_active": true, "kinetic_energy": "C 75%, O 25%", "motion": "stretches C–O antisymmetrically"}, {"frequency_cm-1": 1536, "symmetry": "A", "relative_intensity": null, "raman_active": true, "kinetic_energy": "C 71%, O 29%", "motion": "stretches C–O antisymmetrically"}, {"frequency_cm-1": 1582, "symmetry": "T", "relative_intensity": 0, "raman_active": true, "kinetic_energy": "C 71%, O 29%", "motion": "stretches C–O antisymmetrically"}]}, "ground_state": {"method": "r²SCAN", "program": "dft", "energy_above_hull_meV_per_atom": 0, "magnetic_order": "none"}, "notes_on_the_results": {"notes": ["The second strongest line, at 1514 cm⁻¹, is 99% as strong as the strongest, so a small error could make them change places.", "The Born charges, as means over directions and each element's atoms, are 3.79 for Y, 2.14 for C and −1.56 for O. A line's dipole needn't follow from the mean Born charges, since their principal values run from 0.35 to 3.56 for C and from −2.73 to −0.50 for O. A flat surface's strongest phonon polariton, at which the permittivity is −1, lies at 1568 cm⁻¹, and most of its motion is that of lines of higher frequency than the one at 1485 cm⁻¹."]}, "run_times": {"this_property": ["r²SCAN DFPT Γ-point phonons, permittivity and Born charges with their ground state (28 atoms, 3×3×3 k-mesh, further k-points of its own for the field's response): 43 s on 16 vCPUs (AMD EPYC)."]}}